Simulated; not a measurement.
{"material": "amorphous Si₉₅Sc₅ oxynitride with 23% N", "family": "silicate, aluminate and oxynitride glasses", "design": {"Al": 0, "Mg": 0, "Sr": 0, "La": 0, "Y": 0, "Sc": 5, "Ta": 0, "Ti": 0, "nitrogen": 23}, "nominal_atomic_percent": {"Si": 34.28, "Sc": 1.8, "O": 49.22, "N": 14.7}, "method": "One small cell of this glass, which a learned potential quenched from the melt. r²SCAN in the DFT code relaxed the atoms without spin, in a cell whose volume the potential had set, and HSE06 was run on the result. A gap lies between a cell's highest filled and lowest empty levels at Γ, so tail and defect states count. The formation energy is from the elements' crystals and O₂ and N₂ molecules, with no correction. The quench is many orders of magnitude faster than any real melt's, and the glass has no hydrogen or pores, so a deposited film may be denser or lighter. This composition may crystallise, unmix or lose nitrogen when it is really melted.", "check_against_measurements": "None of these values has been checked against measurements.", "atoms_in_the_cell": {"N": 12, "O": 39, "Sc": 2, "Si": 27}, "shows_crystalline_order": false, "formation_energy_ev_per_atom": -2.401, "r2scan_gap_ev": 3.492, "hse06_gap_ev": 4.614, "relaxation": {"converged": true, "steps": 10, "energy_change_ev": -0.149, "largest_force_left_ev_per_angstrom": 0.053}, "structure_from_the_learned_potential": {"cubic_cell_side_angstrom": 10.218, "positions_angstrom": {"N": [[3.731, 4.372, 6.275], [0.738, 10.214, 3.25], [7.102, 6.193, 8.382], [5.766, 9.872, 0.733], [8.625, 9.931, 4.907], [1.097, 1.091, 5.438], [4.699, 8.131, 9.653], [3.325, 6.409, 0.913], [8.075, 7.776, 6.713], [9.258, 2.266, 3.398], [0.906, 8.208, 1.069], [9.641, 3.478, 1.288]], "O": [[9.899, 0.657, 0.959], [1.969, 7.195, 9.086], [6.632, 10.132, 3.135], [2.278, 7.157, 3.252], [4.969, 1.796, 1.949], [7.889, 4.109, 9.645], [8.042, 5.02, 6.11], [0.226, 7.749, 5.298], [4.134, 6.058, 8.237], [9.655, 7.628, 8.886], [3.669, 4.002, 2.101], [3.27, 9.13, 1.566], [8.76, 2.05, 6.225], [8.857, 8.952, 2.31], [10.197, 5.764, 0.232], [3.121, 9.537, 4.519], [4.44, 1.734, 6.994], [0.285, 4.844, 3.783], [3.544, 0.383, 9.455], [2.302, 9.426, 7.005], [8.086, 5.163, 2.738], [10.109, 3.838, 8.623], [7.52, 1.673, 1.352], [5.68, 6.384, 6.05], [3.355, 3.062, 8.772], [4.83, 9.336, 6.409], [5.45, 4.903, 0.243], [3.23, 7.168, 5.943], [6.933, 0.405, 7.323], [5.484, 5.795, 2.701], [1.406, 1.286, 8.347], [5.84, 3.752, 8.089], [2.83, 1.769, 3.368], [6.257, 1.21, 5.221], [7.283, 7.56, 3.741], [6.915, 7.21, 1.151], [9.961, 9.729, 7.137], [2.477, 2.07, 0.752], [7.433, 8.713, 9.324]], "Sc": [[1.376, 6.276, 4.669], [8.602, 3.64, 7.385]], "Si": [[5.464, 0.599, 6.554], [7.7, 0.89, 5.939], [3.468, 2.405, 2.022], [6.277, 8.364, 0.154], [4.172, 9.544, 0.261], [3.358, 8.824, 5.965], [4.296, 3.321, 7.444], [9.535, 4.324, 10.05], [9.365, 8.65, 6.051], [1.145, 0.36, 7.017], [6.459, 4.818, 9.197], [7.185, 6.288, 6.603], [4.2, 5.92, 6.593], [9.097, 1.908, 1.666], [6.999, 6.389, 2.596], [6.239, 0.814, 1.823], [2.46, 7.692, 1.768], [0.091, 9.532, 1.83], [4.469, 5.279, 1.521], [8.125, 7.605, 8.425], [9.391, 4.089, 2.921], [9.954, 0.994, 4.328], [3.536, 6.902, 9.474], [0.566, 7.198, 9.931], [7.793, 9.095, 3.496], [2.115, 0.525, 4.107], [2.635, 1.736, 9.359]]}}, "structure_relaxed_by_dft": {"cubic_cell_side_angstrom": 10.218, "positions_angstrom": {"N": [[3.713, 4.403, 6.263], [0.721, 10.205, 3.272], [7.077, 6.26, 8.446], [5.75, 9.851, 0.763], [8.624, 9.875, 4.909], [1.107, 1.089, 5.447], [4.685, 8.141, 9.643], [3.313, 6.396, 0.914], [8.105, 7.773, 6.757], [9.289, 2.276, 3.35], [0.893, 8.154, 1.111], [9.625, 3.472, 1.239]], "O": [[9.929, 0.639, 0.958], [1.979, 7.219, 9.092], [6.661, 10.151, 3.123], [2.314, 7.15, 3.279], [4.971, 1.798, 1.919], [7.86, 4.115, 9.586], [8.057, 4.996, 6.228], [0.229, 7.692, 5.317], [4.14, 6.035, 8.258], [9.67, 7.688, 8.911], [3.653, 3.996, 2.124], [3.244, 9.113, 1.545], [8.79, 2.005, 6.085], [8.85, 8.952, 2.303], [10.203, 5.726, 0.137], [3.142, 9.569, 4.553], [4.458, 1.774, 6.977], [0.267, 4.866, 3.731], [3.566, 0.413, 9.466], [2.331, 9.458, 7.028], [8.066, 5.16, 2.713], [10.031, 3.754, 8.562], [7.533, 1.659, 1.321], [5.705, 6.369, 6.085], [3.366, 3.078, 8.773], [4.86, 9.368, 6.447], [5.438, 4.906, 0.259], [3.259, 7.199, 5.972], [6.953, 0.483, 7.327], [5.461, 5.789, 2.722], [1.423, 1.298, 8.358], [5.845, 3.811, 8.051], [2.841, 1.745, 3.36], [6.263, 1.2, 5.201], [7.26, 7.556, 3.728], [6.898, 7.204, 1.147], [9.984, 9.722, 7.137], [2.463, 2.086, 0.752], [7.45, 8.776, 9.367]], "Sc": [[1.368, 6.234, 4.645], [8.465, 3.514, 7.412]], "Si": [[5.48, 0.638, 6.549], [7.701, 0.853, 5.898], [3.465, 2.396, 2.02], [6.262, 8.359, 0.145], [4.17, 9.546, 0.259], [3.391, 8.85, 5.988], [4.279, 3.36, 7.426], [9.509, 4.303, 9.986], [9.394, 8.63, 6.059], [1.162, 0.372, 7.031], [6.433, 4.854, 9.206], [7.199, 6.285, 6.683], [4.209, 5.934, 6.603], [9.115, 1.892, 1.634], [6.974, 6.379, 2.586], [6.246, 0.815, 1.81], [2.461, 7.671, 1.783], [0.095, 9.513, 1.845], [4.454, 5.268, 1.538], [8.123, 7.644, 8.473], [9.379, 4.084, 2.876], [9.948, 1.033, 4.358], [3.542, 6.896, 9.474], [0.571, 7.189, 9.933], [7.788, 9.083, 3.49], [2.105, 0.514, 4.109], [2.65, 1.753, 9.368]]}}, "run_times": ["a learned potential's quench at 7 K/ps in LAMMPS, 4 melts to a run, 4 runs (399 to 402 atoms): 4,401 to 5,748 s each on 4 vCPUs (AMD EPYC).", "a learned potential's quench of 6 small cells in LAMMPS (80 atoms): 212 s on 4 vCPUs (AMD EPYC).", "r²SCAN relaxation, 6 runs (78 to 80 atoms): 26 to 52 s each on 16 vCPUs (Intel Xeon).", "r²SCAN single point, 6 runs (78 to 80 atoms): 6 to 13 s each on 16 vCPUs (Intel Xeon).", "HSE06 single point, 6 runs (78 to 80 atoms): 13 to 38 s each on 16 vCPUs (Intel Xeon)."]}